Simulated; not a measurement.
{"film": "amorphous In–Zn oxide (In:Zn = 5:1)", "defect": "a doubly ionised oxygen vacancy", "series": "Oxygen vacancies in whole cells of amorphous In–Ga–Zn oxides, from film to film", "method": "Plane-wave PAW DFT in our DFT code, at the one k-point (¼, ¼, ¼) and at the film's own fixed lattice. r²SCAN found the structures, with the middle of a smooth cutoff at 330 eV in the searches and then at 540 eV. HSE06, DD-PBE0 and HISS are single points at those structures, at 510 eV. DD-PBE0 has 1/ε∞ = 0.244 of exact exchange, by the film's calculated ε∞, and HISS is a double range-separated hybrid. An even number of electrons was relaxed without spin, and then tested for a lower magnetic state in r²SCAN, but not in the hybrids. \"HSE06, relaxed\" has each structure converged again in HSE06. The search alone was at the k-point (½, ½, ½). A site is named by the metals about its O in the perfect film. A vacancy's site is the O's place that is left over when all O are matched to those by the least movement. The vacancy was relaxed at every O, and again with each near O halfway into it. Further starts came from a learned potential, which relaxed nine hard shakes at every O, and annealed the 16 lowest sites for 16 ps at up to 900 K. The neutral vacancy was relaxed at every O and about the lowest ionised forms, with metals drawn together, but had no anneal of its own, which may raise the level. A neutral form counts only if it keeps its electrons, though one that gives them to the conduction band may lie lower. A minimum or a hop wasn't kept if its atoms that move over 0.5 Å (16 or more, for a neutral form) form a chain across the cell, and so join their own images. A glass can relax for good when it's disturbed. So at low or limiting minima the defect was undone and the film relaxed, and any gain of over 0.05 eV was added back there, and at each minimum that is nearer to that film than to the first. That test can miss a gain, so a low site may still owe some of its depth to one. It can also find a gain that a form hadn't taken, which puts that form too high. A vacancy's O was put back in its own place and in other holes, 24 of them for the lowest sites. Hops between those minima were then tried in rounds, the likeliest to carry the flow first, by nudged elastic bands, and each saddle was converged and relaxed down both sides. It gets the lesser of their gains, and lies no lower than either. A converged elastic band also joins its own ends, at its top, and a low one that failed to was run longer, with twice the images. A band can step over a narrow saddle or a gain, or pass through a minimum or a hop that spans the cell, and so may join its ends too low. A minimum's chain across the cell was counted from the first film. But once the search had ended, up to two refused minima of charge +2 were tested further, if they lay over 0.05 eV under the lowest and had no chain as counted from a film that had relaxed for good. Each was kept if it stayed that low after more tests for a gain, and also after allowing for its change against plain vacancies in a cell four times as large. A gain that those tests found was also added back at any kept minimum that is nearer to its film than to every earlier one. The long-range barrier is the top of the lowest way that was found from a site to its own periodic image, over the cell's lowest site, without the zero-point energy. The diffusivity D is that of one defect in equilibrium on the whole periodic network, as the mean of three axes. The search aims at the lowest way in any direction, so D is often that of one channel, which repeats from cell to cell. Rates are from harmonic transition-state theory with quantum modes and no thermal expansion, times Skodje and Truhlar's tunnelling factor for a parabolic barrier. A prefactor is one saddle's rate divided by exp(−barrier/kT), so it includes the zero-point energy, which the barrier leaves out. Every method's rate has r²SCAN's prefactor, in which any other mode within 15 cm⁻¹ of zero counts as 15. The modes are the whole cell's, at the search's settings. A site's share of the time includes its vibrations' free energy, and a rate from the lowest site counts only for that site's share. Only the sites and saddles that matter most were converged at 540 eV, and have their own hybrids and modes. The rest keep the search's energies, moved as those moved on average, though a hybrid can reorder them by a few tenths of an eV. A linear fit of ours, of the hybrids' energies to interatomic distances, then picked any further minima of charge +2 that a hybrid might put under the lowest, and up to three of those were converged too. One was passed over if it lay in another relaxed film, or if its own or a neighbour's undoing showed a gain in r²SCAN, or by that fit one of over half its depth in a hybrid. No value is the fit's. It also picked saddles to converge, where their assumed heights made a hybrid's way across seem too low or too high. A step's free energy is never taken as lower than that of either end. Where unconverged minima more than halved D in that way, the weightiest were converged too. A missed hop would make D too low, and a missed deeper site too high. A real film also has rarer and deeper sites than one cell, and other defects that trap, so fewer defects should move more slowly there. A formation energy has the Fermi level at the same method's conduction edge, with the atoms at rest, counts O from ½O₂ and H from ½H₂, and has Kumagai and Oba's correction for a charge's images, as the mean over the cell's converged structures at that charge. The level is the Fermi level at which the lowest forms that were found at the two charges tie, wherever they lie in the cell. It's counted from that edge, so one in the gap is negative. D is the vacancy's, as the net flow of O that it carries, and not a tracer's. D at the edge is for the Fermi level at the conduction edge, if the ionised vacancy freely becomes the cell's lowest neutral one, which is assumed not to move. That one's hops would raise it, and a lower neutral form would lower it. It leaves out the charge +1, and the change in vibrations between those two. In, Ga and Zn count as bonded to O within 2.65, 2.35 and 2.5 Å, and to H within 2.45, 2.2 and 2.25. A bond to O is broken or made if it passes that by 0.15 Å on both sides.", "film's_making": "The film is modelled by 7 cubic, periodic and stoichiometric cells of 174 atoms, with no surface and no hydrogen of their own. A learned potential cooled each from a melt, at 30 K/ps from 1,900 to 700 K, at no pressure. Most compositions were cooled more slowly, but those like this one then tend to crystallise. 1 more of this film's cells was dropped for beginning to crystallise. r²SCAN relaxed the cells to zero pressure, though a cube keeps a shear stress of about 1 GPa, and aged them: it put a vacancy (neutral, and +2) or a proton at each O, or a hydride beside each metal atom, relaxed, undid that and relaxed again, and kept any form that was over 0.04 eV lower with no O–O or metal–metal bond. A wider search can still find lower ones. A sputtered or ALD film isn't made so, and its structure may differ.", "known_errors": "An ionised vacancy's change fills much of so small a cell, so one cell's figures are rough. In six cells of different compositions, r²SCAN's search went on with more starts at every O, about 65% more hops and a longer anneal at 1,000 K. That found a lower way across in three, by 0.10 to 0.32 eV, and moved the barrier by 0.13 eV (root mean square; 9%) and D at 300 °C by 0.9 of a decade. In 12 cells the lowest site and the two weightiest saddles were converged again in a cell eight times as large, in r²SCAN at the lower cutoff and with no new search. The heights of 19 saddles moved by 0.27 eV (root mean square; 19% of the mean barrier), and by up to 0.8, while 5 didn't converge. None of those cells was of lowered density. A minimum that is nearer to several relaxed films than to the first takes the greatest of their gains, which may be too much. At the search's own sites every method takes r²SCAN's gain, which the lowest has in about a third of the cells. Some of a site's depth in a hybrid may be a gain of the film's that r²SCAN lacks. The remaining tests were of single hops in such films. At the full cutoff and with opposite finite differences, 12 hops' r²SCAN prefactors moved by 0.08 of a decade (root mean square; 20%), but the harmonic approximation itself wasn't tested. At the same structures, 31 r²SCAN barriers differed in VASP by 0.05 eV (root mean square; 6%). Against the RPA at the same structures, 36 barriers of defects with H were on average 12% lower in r²SCAN, and 7 to 8% in HSE06 and DD-PBE0, while HISS's scattered by 12%. For 24 of bare vacancies, the root mean square difference was 5% in HSE06 and DD-PBE0, 10% in r²SCAN and 14% in HISS.", "lab_check": "We found no measured barrier or rate that is known to be this defect's, so these values are unchecked. Models of films' anneals and transistors' drift that were built on like calculations have missed their tests against measurements.", "cell": {"name": "cell 6", "atoms": "In60 Zn12 O102", "side_Å": 13.24, "film's_density_g/cm³": 6.63, "defects_per_cm³": "4e+20"}, "search": "732 relaxations and 630 tried hops gave 462 minima and 330 saddles that were kept. Of those, 7 sites and 15 tops were converged at 540 eV and kept, which in r²SCAN at 300 °C have 90% of the defect's time and 82% of the resistance. The main ones are given.", "lowest_sites": [{"site": "O 96 (In4)", "film's_change": {"furthest_move": "O by 1.18 Å", "move_over_0.5_Å": "4 O, 1 Zn and 1 In", "bonds_broken": "4 In–O and 2 Zn–O", "bonds_made": "3 In–O and 1 Zn–O"}, "over_the_lowest_eV": {"r²SCAN": 0.0, "HSE06": 0.0, "DD-PBE0": 0.0, "HISS": 0.0, "HSE06, relaxed": 0.01}, "share_of_the_defect's_time_in_r²SCAN": {"100 °C": "25%", "400 °C": "19%"}}, {"site": "O 96 (In4)", "film's_change": {"furthest_move": "O by 1.11 Å", "move_over_0.5_Å": "4 O, 2 Zn and 1 In", "bonds_broken": "3 In–O and 2 Zn–O", "bonds_made": "3 In–O and 1 Zn–O"}, "over_the_lowest_eV": {"r²SCAN": 0.0, "HSE06": 0.04, "DD-PBE0": 0.04, "HISS": 0.08, "HSE06, relaxed": 0.01}, "share_of_the_defect's_time_in_r²SCAN": {"100 °C": "27%", "400 °C": "20%"}, "notes": ["Converging it again in HSE06 moved an atom by 0.6 Å, to the same structure as another site, so the two count once in relaxed HSE06."]}, {"site": "O 96 (In4)", "film's_change": {"furthest_move": "O by 1.22 Å", "move_over_0.5_Å": "4 O and 1 In", "bonds_broken": "4 In–O", "bonds_made": "3 In–O"}, "over_the_lowest_eV": {"r²SCAN": 0.01, "HSE06": 0.01, "DD-PBE0": 0.01, "HISS": 0.05, "HSE06, relaxed": 0.0}, "share_of_the_defect's_time_in_r²SCAN": {"100 °C": "12%", "400 °C": "10%"}}], "lowest_way_across_in_r²SCAN": {"steps": 13, "sites": "O 116 (In3), O 96 (In4), O 129 (In4), O 157 (In4), O 100 (In2Zn), O 94 (In3), O 120 (In3), O 116 (In3)"}, "limiting_steps": [{"step": "O moves into the vacancy", "top": "a saddle", "sites": ["In3", "In3Zn"], "O_moves_Å": 2.09, "film's_change": {"furthest_move": "O by 2.10 Å", "move_over_0.5_Å": "6 O and 2 Zn", "bonds_broken": "3 In–O and 3 Zn–O", "bonds_made": "4 In–O and 1 Zn–O"}, "moving_O's_metals": "Zn at 1.96 Å (4 O), In at 2.02 Å (5 O), In at 2.22 Å (6 O)", "atoms_within_3.5_Å_of_the_moving_O_xyz": "O 0.00 0.00 0.00; Zn -0.30 0.93 1.70; In -1.23 0.95 -1.29; In 1.75 -0.27 -1.35; O 0.64 1.20 -2.45; O 2.72 -1.11 0.37; O -1.59 -0.13 2.56; O -2.99 0.98 0.04; O 0.93 -2.13 -2.14; In -0.94 -2.64 -1.57; O 1.15 1.84 2.42; Zn 1.79 2.75 0.81; O -2.75 -1.91 -0.68; In -3.16 -0.70 1.24; O 3.04 1.60 -0.53", "imaginary_wavenumber_cm⁻¹": 46, "over_the_lowest_site_eV": {"r²SCAN": 1.27, "HSE06": 1.4, "DD-PBE0": 1.4, "HISS": 1.65, "HSE06, relaxed": 1.38}, "prefactor_from_r²SCAN's_lowest_site_THz": {"100 °C": 62.0, "200 °C": 55.0, "300 °C": 52.0, "400 °C": 50.0}, "share_of_the_network's_resistance_in_r²SCAN": {"100 °C": "47%", "400 °C": "26%"}}, {"step": "the film rearranges about the defect", "top": "a saddle", "sites": ["In4"], "O_moves_Å": 1.37, "film's_change": {"furthest_move": "O by 1.37 Å", "move_over_0.5_Å": "4 O and 2 In", "bonds_broken": "5 In–O", "bonds_made": "3 In–O and 1 Zn–O"}, "moving_O's_metals": "In at 2.13 Å (6 O), In at 2.14 Å (5 O), In at 2.29 Å (5 O)", "atoms_within_3.5_Å_of_the_moving_O_xyz": "O 0.00 0.00 0.00; In -0.62 -1.00 1.78; In -0.24 2.12 -0.18; In 1.56 -1.68 -0.07; O -0.16 -2.65 0.54; O 0.54 1.96 -2.06; In -1.72 -0.85 -2.27; O 1.87 -1.26 1.99; O 2.47 -0.97 -1.79; In 2.47 1.22 -1.67; O -0.35 0.63 3.20; O -0.97 2.72 1.62; O -2.25 2.28 -1.02; O -2.66 -0.41 2.05", "imaginary_wavenumber_cm⁻¹": 79, "over_the_lowest_site_eV": {"r²SCAN": 1.27, "HSE06": 1.27, "DD-PBE0": 1.28, "HISS": 1.39, "HSE06, relaxed": 1.26}, "prefactor_from_r²SCAN's_lowest_site_THz": {"100 °C": 28.0, "200 °C": 29.0, "300 °C": 30.0, "400 °C": 30.0}, "share_of_the_network's_resistance_in_r²SCAN": {"100 °C": "18%", "400 °C": "8%"}, "sets_the_barrier_in": ["HSE06", "DD-PBE0", "HSE06, relaxed"]}, {"step": "O moves into the vacancy", "top": "a saddle", "sites": ["In4", "In2Zn2"], "O_moves_Å": 2.03, "film's_change": {"furthest_move": "O by 2.03 Å", "move_over_0.5_Å": "4 O and 1 In", "bonds_broken": "3 In–O and 1 Zn–O", "bonds_made": "2 In–O and 1 Zn–O"}, "moving_O's_metals": "In at 2.03 Å (5 O), In at 2.09 Å (6 O), Zn at 2.41 Å (5 O)", "atoms_within_3.5_Å_of_the_moving_O_xyz": "O 0.00 0.00 0.00; In 1.15 1.67 -0.01; In 0.72 -1.96 -0.01; Zn -0.25 -0.01 2.39; O -1.86 -2.05 -0.15; Zn -1.92 2.02 0.54; O -0.83 1.78 2.09; In -2.47 -0.64 -1.55; O 0.68 -1.97 2.13; O -3.04 0.44 0.17; O -0.43 3.11 -0.48; O 1.09 -2.21 -2.17; O 3.15 0.74 -0.58", "imaginary_wavenumber_cm⁻¹": 123, "over_the_lowest_site_eV": {"r²SCAN": 1.38, "HSE06": 1.42, "DD-PBE0": 1.42, "HISS": 1.57, "HSE06, relaxed": 1.42}, "prefactor_from_r²SCAN's_lowest_site_THz": {"100 °C": 650.0, "200 °C": 620.0, "300 °C": 600.0, "400 °C": 590.0}, "share_of_the_network's_resistance_in_r²SCAN": {"100 °C": "13%", "400 °C": "12%"}}, {"step": "O moves into the vacancy", "top": "a saddle", "sites": ["In3", "In3"], "O_moves_Å": 2.11, "film's_change": {"furthest_move": "O by 2.11 Å", "move_over_0.5_Å": "6 O and 2 In", "bonds_broken": "7 In–O and 1 Zn–O", "bonds_made": "4 In–O and 1 Zn–O"}, "moving_O's_metals": "In at 1.99 Å (5 O), In at 2.13 Å (6 O), In at 2.25 Å (6 O)", "atoms_within_3.5_Å_of_the_moving_O_xyz": "O 0.00 0.00 0.00; In 0.49 -0.32 -1.90; In -1.96 -0.45 0.73; In 1.33 0.37 1.78; O -0.79 0.69 2.21; In -0.66 2.48 0.86; O -1.13 -2.42 0.77; O 1.50 2.30 0.96; O 2.96 -0.08 0.38; O 1.66 1.54 -2.04; In 0.91 -2.76 0.99; O -2.66 1.91 0.50; O -1.16 0.12 -3.16; O 1.46 -1.58 2.65; O 0.08 -2.36 -2.50", "imaginary_wavenumber_cm⁻¹": 116, "over_the_lowest_site_eV": {"r²SCAN": 1.24, "HSE06": 1.33, "DD-PBE0": 1.33, "HISS": 1.42, "HSE06, relaxed": 1.36}, "prefactor_from_r²SCAN's_lowest_site_THz": {"100 °C": 1.5, "200 °C": 1.4, "300 °C": 1.4, "400 °C": 1.4}, "share_of_the_network's_resistance_in_r²SCAN": {"100 °C": "3%", "400 °C": "2%"}, "sets_the_barrier_in": ["r²SCAN", "HISS"]}], "long-range_barrier_eV": {"r²SCAN": 1.24, "HSE06": 1.27, "DD-PBE0": 1.28, "HISS": 1.42, "HSE06, relaxed": 1.26}, "its_range_across_methods": {"eV": 0.18, "percent_of_their_mean": 14}, "that_barrier_plus_the_lowest_site's_formation_energy_eV": {"r²SCAN": 2.56, "HSE06": 2.54, "DD-PBE0": 3.11, "HISS": 3.5, "HSE06, relaxed": 2.58}, "plainly_relaxed_vacancies_over_the_lowest_site_in_r²SCAN_eV": {"least": 0.15, "median": 1.27}, "level_(+2/0)_between_the_lowest_forms,_from_the_conduction_edge_eV": {"r²SCAN": 0.82, "HSE06": 0.74, "DD-PBE0": 0.46, "HISS": 0.55, "HSE06, relaxed": 0.71}, "diffusivity": {"100 °C": {"log10_of_D_in_cm²/s": {"r²SCAN": -17.8, "HSE06": -18.5, "DD-PBE0": -18.5, "HISS": -20.6, "HSE06, relaxed": -18.3}, "range_in_decades": 2.7, "log10_of_D_at_the_edge": "the same"}, "200 °C": {"log10_of_D_in_cm²/s": {"r²SCAN": -14.2, "HSE06": -14.8, "DD-PBE0": -14.8, "HISS": -16.3, "HSE06, relaxed": -14.6}, "range_in_decades": 2.1, "log10_of_D_at_the_edge": "the same"}, "300 °C": {"log10_of_D_in_cm²/s": {"r²SCAN": -11.9, "HSE06": -12.4, "DD-PBE0": -12.4, "HISS": -13.6, "HSE06, relaxed": -12.2}, "range_in_decades": 1.7, "log10_of_D_at_the_edge": "the same"}, "400 °C": {"log10_of_D_in_cm²/s": {"r²SCAN": -10.3, "HSE06": -10.7, "DD-PBE0": -10.7, "HISS": -11.7, "HSE06, relaxed": -10.5}, "range_in_decades": 1.4, "log10_of_D_at_the_edge": "the same"}}, "Arrhenius_fit_of_D": {"activation_energy_eV": {"r²SCAN": 1.26, "HSE06": 1.28, "DD-PBE0": 1.29, "HISS": 1.47, "HSE06, relaxed": 1.29}, "log10_of_D0_in_cm²/s": {"r²SCAN": -0.9, "HSE06": -1.1, "DD-PBE0": -1.1, "HISS": -0.7, "HSE06, relaxed": -0.8}}, "notes": ["The defect was undone at 52 minima of charge +2, and the film gained under 0.05 eV at each."], "run_times": ["rough r²SCAN relaxations of a search, in our DFT code, 148 runs (174 atoms): 63 to 1,580 s each on 4 vCPUs (AMD EPYC, Intel Xeon).", "rough r²SCAN searches for saddles, from guesses or nudged elastic bands, with their descents, in our DFT code, 452 runs (173 atoms): 107 to 6,072 s each on 4 vCPUs (AMD EPYC, Intel Xeon).", "rough r²SCAN nudged elastic bands with twice the images, and their saddles and descents, in our DFT code (173 atoms): 1,820 s on 8 vCPUs (Intel Xeon).", "r²SCAN relaxation and single point, in our DFT code, 7 runs (173 atoms): 179 to 603 s each on 8 vCPUs (AMD EPYC, Intel Xeon).", "single points in HSE06, DD-PBE0, HISS, with the search for lower states, in our DFT code, 22 runs (173 atoms): 40 to 76 s each on one H100.", "HSE06 relaxation and single point, in our DFT code, 7 runs (173 atoms): 23 to 36 s each on one H100.", "the whole cell's rough r²SCAN force constants, by finite differences, in our DFT code, 22 runs (173 atoms): 141 to 230 s each on one H100.", "r²SCAN saddle search and single point, in our DFT code, 15 runs (173 atoms): 220 to 774 s each on 8 vCPUs (AMD EPYC, Intel Xeon).", "HSE06 saddle search and single point, in our DFT code, 15 runs (173 atoms): 30 to 44 s each on one H100.", "the molecule O₂ in each method, in our DFT code (2 atoms): 76 s on one H200."]}